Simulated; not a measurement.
{"formula": "Rb5LaMo4O16", "space_group": "P2/m", "property": "band gap", "method": {"name": "HSE06, without phonons or spin–orbit coupling, but for the values that name the coupling", "program": "dft"}, "notes": ["Coordinates of k are in the reciprocal axes of the conventional cell."], "values": {"band_gap_eV": 5.41, "gap_type": "indirect", "valence_top_at": "zone-boundary point k = (0.5, 0, −0.5)", "conduction_bottom_at": "Γ", "least_direct_gap_eV": 5.49, "least_direct_gap_at": "zone-boundary point k = (0.5, 0, −0.5)", "band_gap_with_spin_orbit_eV": 5.41}, "structure": {"cell": {"a": 8.11, "b": 6.185, "c": 9.95, "beta": 107.6}, "sites": [["Rb", "1a", 0, 0, 0], ["Rb", "2m", 0.4147, 0, 0.8104], ["Rb", "2n", 0.1391, 0.5, 0.7084], ["La", "1h", 0.5, 0.5, 0.5], ["Mo", "2m", 0.1951, 0, 0.4063], ["Mo", "2n", 0.292, 0.5, 0.0983], ["O", "2m", 0.0308, 0, 0.6641], ["O", "2m", 0.2837, 0, 0.2683], ["O", "2n", 0.1108, 0.5, 0.159], ["O", "2n", 0.4827, 0.5, 0.253], ["O", "4o", 0.275, 0.2399, 0.5078], ["O", "4o", 0.2912, 0.2715, 0.9932]], "relaxed_in": "r²SCAN", "starting_structure": "a guess, made by putting other elements into another crystal's structure, and relaxing or resizing it with learned potentials"}, "ground_state": {"method": "r²SCAN", "program": "dft", "energy_above_hull_meV_per_atom": 0, "band_gap_eV": 4.34, "magnetic_order": "none"}, "notes_on_the_results": {"notes": ["Spin–orbit coupling doesn't change the gap in r²SCAN on this structure, and so is taken not to change HSE06's."], "on_the_method": {"known_error": "In our tests on 35 oxides of early transition metals to which it gave over 4 eV, HSE06's gap was always wider than the measured one, mostly an edge of absorption, by 1.0 eV on average."}}, "run_times": {"this_property": ["HSE06 single point with band energies (26 atoms, 12 k-points, bands at 8 k-points): 19 s on 16 vCPUs (AMD EPYC).", "r²SCAN+SOC single point with band energies (26 atoms, 24 k-points, with a search for the band edges over many further k-points): 31 s on 16 vCPUs (Intel Xeon).", "Together these used 13 vCPU-minutes.", "Of these, the runs added for a study of the band edges with spin–orbit coupling (methods run: r²SCAN+SOC) used 8.3 vCPU-minutes.", "A calculation may also rest on runs that weren't added for it."]}}